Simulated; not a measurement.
{"series": "Vacancies, alone or with a guest, diffusing along the coincidence interface of tetragonal MoSi2(110) with Ru(0001)", "what_changes": "the moving element", "about": "These values are gathered from the members' own records, and the series may have further members that aren't given here. A pair of members is compared in the methods that have both. The methods disagree on it if two put it in opposite orders, each by more than any stated margin, and it's otherwise too close to tell if one is within that margin. Signs are counted likewise. A percentage is null where the mean size is within the margin. Agreement between methods doesn't show that they're right.", "quantities": [{"quantity": "migration barrier in the easiest direction, in eV", "methods_and_checks": ["r²SCAN forms and saddles in the DFT code, from a learned potential's search, with the other methods as single points on those structures, scaled to their own lattices. They're at 0 K, with one defect in a small periodic cell. Each migration barrier counts from the lowest state in its own cell, so an interface that binds the mover can have a higher one than the crystal and still carry more. A migration barrier leaves out the cost of forming the defect. Antisites weren't sought beside a guest, while one of the host's own defects stands for any small group that was found with that atom less or more. Guests weren't tried inside the liner or cap. This sort missed its lab check, of activation energies along wires' interfaces. Differences between liners or caps were off by 0.39 eV, or 128% of their measured size. Real liners and caps are often amorphous, and ours are crystals."], "members": [{"member": "the Si vacancy", "r²SCAN": 1.05, "PBEsol": 1.02, "RPBE": 0.94}, {"member": "S in place of Si, with one Si vacancy", "r²SCAN": 2.32, "PBEsol": 2.31, "RPBE": 2.18}, {"member": "the Mo vacancy", "r²SCAN": 3.37, "PBEsol": 3.28, "RPBE": 3.05}], "agreement": {"margin": 0.05, "all methods": {"on_each_member's_sign": {"agree": 3, "disagree": 0}, "on_each_pair's_order": {"agree": 3, "disagree": 0}}, "PBEsol against r²SCAN": {"on_each_member's_sign": {"agree": 3, "disagree": 0}, "on_each_pair's_order": {"agree": 3, "disagree": 0}, "mean_difference": -0.0433, "mean_absolute_difference_as_percent_of_the_mean_size": 1.9, "mean_absolute_difference_in_changes_between_members_as_percent_of_their_mean_size": 3.4}, "RPBE against r²SCAN": {"on_each_member's_sign": {"agree": 3, "disagree": 0}, "on_each_pair's_order": {"agree": 3, "disagree": 0}, "mean_difference": -0.19, "mean_absolute_difference_as_percent_of_the_mean_size": 8.5, "mean_absolute_difference_in_changes_between_members_as_percent_of_their_mean_size": 9.1}}}, {"quantity": "segregation energy of the lowest state, in eV (negative where it's bound)", "methods_and_checks": ["r²SCAN forms and saddles in the DFT code, from a learned potential's search, with the other methods as single points on those structures, scaled to their own lattices. They're at 0 K, with one defect in a small periodic cell. Each migration barrier counts from the lowest state in its own cell, so an interface that binds the mover can have a higher one than the crystal and still carry more. A migration barrier leaves out the cost of forming the defect. Antisites weren't sought beside a guest, while one of the host's own defects stands for any small group that was found with that atom less or more. Guests weren't tried inside the liner or cap. This sort missed its lab check, of activation energies along wires' interfaces. Differences between liners or caps were off by 0.39 eV, or 128% of their measured size. Real liners and caps are often amorphous, and ours are crystals. The perfect crystal's energy, from which a segregation energy counts, is corrected to a cell of 432 sites, by a method's own change there, or else by that of r²SCAN (or RPBE, for RPBE+D4). In MoSi2 and WSi2 a defect's energy can converge slowly with the cell's size. So a weak binding's sign may differ at a lower coverage. "], "members": [{"member": "the Si vacancy", "r²SCAN": -0.77, "PBEsol": -0.74, "RPBE": -0.71}, {"member": "S in place of Si, with one Si vacancy", "r²SCAN": -1.0, "PBEsol": -0.94, "RPBE": -0.96}, {"member": "the Mo vacancy", "r²SCAN": -1.74, "PBEsol": -1.53, "RPBE": -1.53}], "agreement": {"margin": 0.05, "all methods": {"on_each_member's_sign": {"agree": 3, "disagree": 0}, "on_each_pair's_order": {"agree": 3, "disagree": 0}}, "PBEsol against r²SCAN": {"on_each_member's_sign": {"agree": 3, "disagree": 0}, "on_each_pair's_order": {"agree": 3, "disagree": 0}, "mean_difference": 0.1, "mean_absolute_difference_as_percent_of_the_mean_size": 8.5, "mean_absolute_difference_in_changes_between_members_as_percent_of_their_mean_size": 18.6}, "RPBE against r²SCAN": {"on_each_member's_sign": {"agree": 3, "disagree": 0}, "on_each_pair's_order": {"agree": 3, "disagree": 0}, "mean_difference": 0.103, "mean_absolute_difference_as_percent_of_the_mean_size": 8.8, "mean_absolute_difference_in_changes_between_members_as_percent_of_their_mean_size": 17.5}}}, {"quantity": "migration barrier in the easiest direction less the perfect crystal's, in eV", "methods_and_checks": ["r²SCAN forms and saddles in the DFT code, from a learned potential's search, with the other methods as single points on those structures, scaled to their own lattices. They're at 0 K, with one defect in a small periodic cell. Each migration barrier counts from the lowest state in its own cell, so an interface that binds the mover can have a higher one than the crystal and still carry more. A migration barrier leaves out the cost of forming the defect. Antisites weren't sought beside a guest, while one of the host's own defects stands for any small group that was found with that atom less or more. Guests weren't tried inside the liner or cap. This sort missed its lab check, of activation energies along wires' interfaces. Differences between liners or caps were off by 0.39 eV, or 128% of their measured size. Real liners and caps are often amorphous, and ours are crystals."], "members": [{"member": "the Si vacancy", "r²SCAN": 0.47, "PBEsol": 0.43, "RPBE": 0.41}, {"member": "S in place of Si, with one Si vacancy", "r²SCAN": 1.17, "PBEsol": 1.19, "RPBE": 1.14}, {"member": "the Mo vacancy", "r²SCAN": -2.54, "PBEsol": -2.34, "RPBE": -2.28}], "agreement": {"margin": 0.05, "all methods": {"on_each_member's_sign": {"agree": 3, "disagree": 0}, "on_each_pair's_order": {"agree": 3, "disagree": 0}}, "PBEsol against r²SCAN": {"on_each_member's_sign": {"agree": 3, "disagree": 0}, "on_each_pair's_order": {"agree": 3, "disagree": 0}, "mean_difference": 0.06, "mean_absolute_difference_as_percent_of_the_mean_size": 6.2, "mean_absolute_difference_in_changes_between_members_as_percent_of_their_mean_size": 6.5}, "RPBE against r²SCAN": {"on_each_member's_sign": {"agree": 3, "disagree": 0}, "on_each_pair's_order": {"agree": 3, "disagree": 0}, "mean_difference": 0.0567, "mean_absolute_difference_as_percent_of_the_mean_size": 8.4, "mean_absolute_difference_in_changes_between_members_as_percent_of_their_mean_size": 8.6}}}, {"quantity": "activation energy of that mover's dilute flux in the easiest direction less the perfect crystal's, in eV (with the segregation energy counted)", "methods_and_checks": ["r²SCAN forms and saddles in the DFT code, from a learned potential's search, with the other methods as single points on those structures, scaled to their own lattices. They're at 0 K, with one defect in a small periodic cell. Each migration barrier counts from the lowest state in its own cell, so an interface that binds the mover can have a higher one than the crystal and still carry more. A migration barrier leaves out the cost of forming the defect. Antisites weren't sought beside a guest, while one of the host's own defects stands for any small group that was found with that atom less or more. Guests weren't tried inside the liner or cap. This sort missed its lab check, of activation energies along wires' interfaces. Differences between liners or caps were off by 0.39 eV, or 128% of their measured size. Real liners and caps are often amorphous, and ours are crystals. The perfect crystal's energy, from which a segregation energy counts, is corrected to a cell of 432 sites, by a method's own change there, or else by that of r²SCAN (or RPBE, for RPBE+D4). In MoSi2 and WSi2 a defect's energy can converge slowly with the cell's size. So a weak binding's sign may differ at a lower coverage. "], "members": [{"member": "the Si vacancy", "r²SCAN": -0.3, "PBEsol": -0.31, "RPBE": -0.3}, {"member": "S in place of Si, with one Si vacancy", "r²SCAN": 0.17, "PBEsol": 0.25, "RPBE": 0.18}, {"member": "the Mo vacancy", "r²SCAN": -4.27, "PBEsol": -3.87, "RPBE": -3.8}], "agreement": {"margin": 0.05, "all methods": {"on_each_member's_sign": {"agree": 3, "disagree": 0}, "on_each_pair's_order": {"agree": 3, "disagree": 0}}, "PBEsol against r²SCAN": {"on_each_member's_sign": {"agree": 3, "disagree": 0}, "on_each_pair's_order": {"agree": 3, "disagree": 0}, "mean_difference": 0.157, "mean_absolute_difference_as_percent_of_the_mean_size": 10.3, "mean_absolute_difference_in_changes_between_members_as_percent_of_their_mean_size": 9.2}, "RPBE against r²SCAN": {"on_each_member's_sign": {"agree": 3, "disagree": 0}, "on_each_pair's_order": {"agree": 3, "disagree": 0}, "mean_difference": 0.16, "mean_absolute_difference_as_percent_of_the_mean_size": 10.1, "mean_absolute_difference_in_changes_between_members_as_percent_of_their_mean_size": 10.6}}}]}